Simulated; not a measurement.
{"property": "energy of slip along a plane", "host": "RuSi", "host_structure": "B2", "slip": "slip by [0 0 1] on (1 1 0)", "series": ["The slip by [0 0 1] on (1 1 0) in B2 crystals", "Slip in B2 RuSi"], "definition": "It's the generalised stacking-fault energy: the excess over the perfect crystal, for each unit of area, as the crystal above a plane slips on that below. Its highest value is the unstable fault energy, and isn't a dislocation's Peierls barrier. On the straight path the atoms and the cell relax only along the normal. Its second half mirrors its first. On the free path they also relax sideways, at right angles to the vector. No atom relaxes along the vector, and the plane keeps its smallest cell, so a lower route may exist.", "method": "r²SCAN, with plane waves and PAW, in a leaning periodic cell of 22 atoms with no vacuum, and one slip plane in its 23 Å. The learned potential PET-MAD mapped 121 shifts, up to 1.0 Å to either side of the straight path. Its lowest route gave the free path's starts. The plane waves faded out smoothly about a cutoff of 450 eV, with Gaussian smearing of 0.2 eV, and energies are taken to zero width. It was relaxed on 11×8×1 (generalised) k-points, and its energy is on 19×14×2 (generalised). The DFT code's search for lower electronic states ran on each final structure, and included magnetic ones. PBEsol, RPBE and LDA repeated the highest points as single points on r²SCAN's structures, at 360, 360 and 360 eV. The structures were scaled by 0.999 for PBEsol, 1.012 for RPBE and 0.993 for LDA, which brings the pure host to that functional's own volume. There is no spin–orbit coupling, and no vibration or temperature. Neighbours are listed out to 3.08 Å, or to 1.22 times the nearest one's distance if that is more.", "known_errors": "The energy of slip hasn't been checked against measurements. Cells half as long again moved six curves' tops by 0.3% on average. A search on a wider grid, with about four times the points, found no lower unbroken path for any of 20 curves drawn at random.", "geometry_r2SCAN": {"vector_in_the_printed_cells_ang": [-2.914, 0.0, 0.0], "its_length_ang": 2.914, "gap_between_the_atomic_planes_ang": 2.06}, "straight_path": {"highest_energy_mJ_per_m2": {"r2SCAN": 1303, "PBEsol": 1400, "RPBE": 1154, "LDA": 1417}, "agreement": "The methods agree on the sign. They span 263, or 20% of their mean size.", "its_share_of_the_vector": 0.5, "steepest_slope_r2SCAN_GPa": 12.73, "curve_r2SCAN": {"share_of_the_vector": [0.1, 0.2, 0.3, 0.4, 0.5], "energy_mJ_per_m2": [167, 512, 877, 1179, 1303], "restoring_stress_GPa": [10.09, 12.66, 11.97, 7.87, 0.0], "expansion_along_the_normal_ang": [0.04, 0.12, 0.2, 0.24, 0.27], "shortest_distance_across_the_plane_ang": ["Ru–Si 2.41", "Ru–Si 2.38", "Ru–Si 2.38", "Si–Ru 2.38", "Ru–Si 2.39"]}, "at_the_highest_point_r2SCAN": {"on_the_coarser_mesh_mJ_per_m2": 1351, "nearest_inequivalent_atoms": [{"element": "Ru", "height_ang": -3.12, "neighbours_ang": "2 Si at 2.414, 4 Si at 2.524, 2 Si at 2.552, 2 Ru at 2.905, 2 Ru at 2.914, 2 Ru at 2.955", "bader_charge_e": -0.89}, {"element": "Si", "height_ang": -3.05, "neighbours_ang": "2 Ru at 2.512, 4 Ru at 2.524, 2 Ru at 2.572, 2 Si at 2.771, 2 Si at 2.914, 2 Si at 2.990", "bader_charge_e": 0.78}, {"element": "Si", "height_ang": -1.19, "neighbours_ang": "1 Ru at 2.385, 2 Ru at 2.414, 4 Ru at 2.531, 2 Si at 2.771, 2 Si at 2.914", "bader_charge_e": 0.76}, {"element": "Ru", "height_ang": -1.0, "neighbours_ang": "1 Si at 2.385, 2 Si at 2.512, 4 Si at 2.531, 2 Ru at 2.914, 2 Ru at 2.955", "bader_charge_e": -0.65}, {"element": "Ru", "height_ang": 1.19, "neighbours_ang": "1 Si at 2.385, 2 Si at 2.512, 4 Si at 2.531, 2 Ru at 2.914, 2 Ru at 2.955", "bader_charge_e": -0.65}, {"element": "Si", "height_ang": 1.39, "neighbours_ang": "1 Ru at 2.385, 2 Ru at 2.414, 4 Ru at 2.531, 2 Si at 2.771, 2 Si at 2.914", "bader_charge_e": 0.76}], "cell_ang": [[2.914, 0.0, 0.0], [0.0, 4.121, 0.0], [-1.457, -2.06, 22.931]], "atoms_ang": ["Ru 0.000 2.060 1.035", "Si 1.457 0.000 1.023", "Ru 0.000 0.000 3.092", "Si 1.457 2.060 3.102", "Ru 0.000 2.060 5.170", "Si 1.457 0.000 5.122", "Ru 0.000 0.000 7.217", "Si 1.457 2.060 7.289", "Ru 0.000 2.060 9.336", "Si 1.457 0.000 9.142", "Ru 1.457 0.000 11.527", "Si 0.000 2.060 11.721", "Ru 1.457 2.060 13.646", "Si 0.000 0.000 13.574", "Ru 1.457 0.000 15.693", "Si 0.000 2.060 15.741", "Ru 1.457 2.060 17.771", "Si 0.000 0.000 17.761", "Ru 1.457 0.000 19.829", "Si 0.000 2.060 19.840", "Ru 1.457 2.060 21.897", "Si 0.000 0.000 21.897"]}}, "free_path": "It leapt 1.0 Å sideways between two points, past a ridge that wasn't calculated, so it gives no barrier.", "perfect_crystal_r2SCAN": {"space_group": "Pm-3m (221)", "unstrained_cell_to_which_the_indices_refer": {"a_ang": 2.914, "b_ang": 2.914, "c_ang": 2.914, "alpha": 90.0, "beta": 90.0, "gamma": 90.0}, "bulk_modulus_at_fixed_shape_and_sites_GPa": 279, "atoms": [{"element": "Ru", "neighbours_ang": "8 Si at 2.523, 6 Ru at 2.914", "bader_charge_e": -0.77}, {"element": "Si", "neighbours_ang": "8 Ru at 2.523, 6 Si at 2.914", "bader_charge_e": 0.77}]}, "run_times": ["r²SCAN relaxation of the perfect crystal, in the DFT code (2 atoms): 16 s on 8 vCPUs (AMD EPYC).", "a search of paths of slip on the learned potential PET-MAD (12 atoms): 26 s on 16 vCPUs (AMD EPYC).", "r²SCAN single points of the perfect crystal, in the DFT code (22 atoms): 205 s on 8 vCPUs (AMD EPYC).", "r²SCAN relaxations and single points along a slip, in the DFT code, 4 runs (22 atoms): 181 to 1,455 s each on 16 vCPUs (AMD EPYC).", "PBEsol search for the perfect crystal's volume, in the DFT code (2 atoms): 4 s on 8 vCPUs (AMD EPYC).", "PBEsol single points on r²SCAN's structures, in the DFT code (22 atoms): 135 s on 16 vCPUs (AMD EPYC).", "RPBE search for the perfect crystal's volume, in the DFT code (2 atoms): 6 s on 8 vCPUs (AMD EPYC).", "RPBE single points on r²SCAN's structures, in the DFT code (22 atoms): 134 s on 16 vCPUs (AMD EPYC).", "LDA search for the perfect crystal's volume, in the DFT code (2 atoms): 5 s on 8 vCPUs (AMD EPYC).", "LDA single points on r²SCAN's structures, in the DFT code (22 atoms): 170 s on 16 vCPUs (AMD EPYC)."]}